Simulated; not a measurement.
{"formula": "Fr2PdS2", "space_group": "Immm", "property": "relaxed structure and formation energy", "method": {"name": "r²SCAN+rVV10", "program": "dft", "known_error": "On compounds with a large volume per atom in our tests, it missed measured formation enthalpies by 0.06 eV per atom and volumes by 1.7% on average."}, "notes": ["A learned potential took the relaxation's first steps, and DFT finished it. No distortion of lower symmetry was looked for, except any that an order of spins or orbitals brings, so the crystal may be unstable against one.", "The values with spin–orbit coupling rest on a further run, with no atom moved. All the others leave it out.", "The hull is built from a list of measured and predicted phases of these elements, in the same method. Most of those were relaxed by a learned potential and then loosely by DFT, which in a few left the potential's cell as it was.", "Nearly all the compounds of Fr from which the hull is built are copies of like elements' compounds, so a missing competing phase is likelier than usual.", "Francium has no stable isotope, so this crystal is radioactive.", "The gap in r²SCAN+rVV10 is typically 20 to 30% too narrow, by our tests."], "structure": {"cell": {"a": 3.743, "b": 7.519, "c": 10.61}, "sites": [["Fr", "4i", 0, 0, 0.3093], ["Pd", "2b", 0, 0.5, 0.5], ["S", "4g", 0, 0.2009, 0]], "relaxed_in": "r²SCAN+rVV10", "before_relaxation": {"source": "a guess, made by putting other elements into another crystal's structure, with its cell estimated from like compounds, by learned potentials and a fit to DFT's volumes", "space_group": "Immm", "cell": {"a": 3.775, "b": 7.734, "c": 10.531}, "sites": [["Fr", "4i", 0, 0, 0.3107], ["Pd", "2b", 0, 0.5, 0.5], ["S", "4g", 0, 0.2008, 0]]}}, "values": {"formation_energy_eV_per_atom": -1.018, "energy_above_hull_meV_per_atom": 0, "band_gap_eV": 1.19, "gap_is_direct": false, "least_direct_gap_eV": 1.66, "density_g_per_cm3": 6.86, "volume_Å3_per_atom": 29.86, "magnetic_order": "none", "formation_energy_with_spin_orbit_eV_per_atom": -1.024, "band_gap_with_spin_orbit_eV": 1.18, "least_direct_gap_with_spin_orbit_eV": 1.65, "dimensions_of_bonding": 3, "is_polar": false, "nearest_neighbours_Å": {"Pd–S": 2.4, "Fr–S": 3.56}, "neighbours": {"Fr": "6 S (4 at 3.56 and 2 at 3.61 Å)", "Pd": "4 S at 2.40 Å [PdS₄ square, angles 78 to 102°]", "S": "2 Pd at 2.40 Å (102° apart) and 6 Fr (4 at 3.56 and 2 at 3.61 Å)"}, "shortest_distances_of_other_pairs_Å": {"Fr–Fr": 3.74, "Pd–Pd": 3.74, "Fr–Pd": 3.78}, "lowest_mixture_of_other_formulas": [{"formula": "Fr2Pd3S4", "space_group": "Fmmm", "share_of_atoms": 0.6, "formation_energy_eV_per_atom": -0.868, "structure_is_by_analogy": true}, {"formula": "Fr2S", "space_group": "Pnma", "share_of_atoms": 0.4, "formation_energy_eV_per_atom": -1.187, "structure_is_by_analogy": true}], "energy_above_that_mixture_meV_per_atom": -23}, "notes_on_the_results": {"notes": ["Through its 4 S, Pd shares edges with 2 Pd. That count leaves out Fr.", "The formation energy is relative to bcc Fr (a calculated form, as the solid has never been made), fcc Pd (ferromagnetic in r²SCAN+rVV10, unlike the real metal; the moments lower that metal by about 10 meV per Pd atom) and orthorhombic S₈.", "Another structure of this formula, one built by analogy with a form of Na₂PdS₂, in space group Cmc2_1, lies 35 meV per atom above the crystal.", "The relaxed crystal is itself among the listed phases, one built by analogy with a form of K₂PdS₂.", "No moments survive from a start with parallel spins.", "The band gap is indirect, from Γ to a point near k = (0.3, 0.53, 0). The least direct gap lies at a point near k = (0.5, 0.4, 0.5). Here k is in the reciprocal axes of the conventional cell."]}, "run_times": {"relaxation_and_ground_state": ["The learned potential PET-MAD, first guess at the structure, which DFT may not use (5 atoms): 9 s on 4 vCPUs (AMD EPYC).", "r²SCAN+rVV10 single point, 3 runs (5 atoms): from 18 s (48 k-points) to 31 s (72 k-points, spin-polarised) on 4 vCPUs (Intel Xeon), summing to 79 s.", "r²SCAN+rVV10 relaxation (5 atoms, 72 k-points, 5 steps): 40 s on 4 vCPUs (Intel Xeon).", "r²SCAN+rVV10 single point with band energies, 3 runs (5 atoms, 72 k-points): from 16 s (bands at 94 k-points) to 22 s (bands at 33 k-points) on 4 vCPUs (Intel Xeon), summing to 59 s.", "r²SCAN+rVV10+SOC single point with band energies (5 atoms, 48 k-points, bands at 12 k-points): 64 s on 4 vCPUs (Intel Xeon).", "Together these used 17 vCPU-minutes."]}}